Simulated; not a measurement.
{"subject": "The ideal tensile strength of the Σ3 (111)[1-10] symmetric tilt boundary of Au (fcc)", "series": ["Tensile strength of grain boundaries in Au (fcc): symmetric tilt about [1-10]", "Tensile strength of grain boundaries in Au (fcc): symmetric tilt about [11-2]", "Tensile strength of grain boundaries in Au (fcc): twist on (111)", "Tensile strength of grain boundaries in Au (fcc): the misorientation of the (111) twin, on other planes through [1-10]", "Tensile strength of the Σ3 (111)[1-10] symmetric tilt boundary in fcc crystals"], "method": "Plane-wave PAW DFT in VASP 6.6.1 (our patched build, which its runs name), at 0 K, without vibrations or spin–orbit coupling. A periodic bicrystal is stretched along its boundaries' normal, with its width held at the bulk's and no shear strain, and its atoms are relaxed at each step. The strength is the highest normal stress on that path. r²SCAN, PBEsol and RPBE each have a path of their own, on their own lattice and with their own random shaking. The cell is too small for a crack or a dislocation to start locally, so this is an ideal strength, far above a real one. The cell has 12 sites, is 2.9 Å across at its narrowest, and has two equivalent boundaries about 14 Å apart. Their starting form was proposed by a search on potentials, relaxed by DFT in our DFT code, and scaled to VASP's lattice. Strains count from that clean cell's height. The steps are of 3% strain, until the stress has fallen by a fifth, or for three steps after its highest. A bicrystal goes on past such a fall while it has slid more than it has opened, and for up to six steps after its highest while its stress is rising again. Two more, of 1.5% and 0.75%, then start from the highest point so far, and from any earlier peak that it fell a fifth from. Each step's start is shaken by 0.02 Å, and relaxed without symmetry, by an optimiser of ours, to 0.008 eV/Å, or until its stress is 30% under the highest. So a stress that is marked as not fully relaxed shows only where we stopped, and might have fallen to nothing. No test for saddles follows, and the highest point usually lies slightly past an instability. The perfect crystal is stretched along the same direction, but unshaken and in its smallest cell, so no slip or longer wave can lower its strength. The datasets are Au, the cutoff is 450 eV, and the Gaussian smearing is 0.15 eV. The bicrystal's mesh is 11×11×1. Stresses are corrected for the basis's own (Pulay) stress, which was found from the bulk's energies, and is +0.0 GPa in r²SCAN. The k-points that are listed for the lattice's runs are counted before the crystal's symmetry reduced them. The paths have no spin.", "known_errors": "In our tests, other shaking and a finer k-mesh changed 15 strengths of six boundaries by a median 2%, but one by over 10% (Cu with Bi), and moved Cu's stresses before the peak by up to 9% of its strength, and Al's by about 5%. Merely rerunning an Ir boundary that rearranges changed its strength by up to 12%. Doubling the cell's narrow side lowered the strength of Mo's Σ5 (310) by 11%, and made the Σ3 (111) of Mo and W give way sooner too, but didn't change that of NiAl's Σ5 (310). A second code, our DFT code, with the unstretched cell's height and shear relaxed, gave seven r²SCAN strengths from 5% lower to 0.5% higher. ", "lab_check": "Ideal strengths of grain boundaries have no lab check, as real ones fail from flaws at far lower stresses.", "doubts": ["Some of these results are doubtful; see the notes after them."], "the_perfect_crystal": {"strain_percent_and_stress_GPa": {"r²SCAN": [[0.0, 0.1], [3.0, 4.3], [8.0], [9.0, 10.6], [12.0, 12.2], [15.0, 12.9], [16.5, 12.9], [17.25, 12.9], [18.0, 12.8], [21.0, 12.0], [24.0, 10.2]], "PBEsol": [[0.0], [3.0, 5.7], [9.9], [9.0, 12.8], [12.0, 14.7], [15.0, 15.7], [18.0, 16.0], [18.75, 15.9], [19.5, 15.7], [21.0, 15.3], [24.0, 13.8], [27.0, 11.7]], "RPBE": [[0.0, 0.1], [3.0, 3.4], [9.0, 8.3], [12.0, 9.5], [15.0, 9.9], [15.75, 9.9], [16.5, 9.8], [18.0, 9.6], [21.0, 8.8], [24.0, 7.1]]}, "strength_GPa": {"r²SCAN": 12.9, "PBEsol": 16.0, "RPBE": 9.9}, "r²SCAN_at_the_highest_stress": {"mean_sideways_stress_GPa": 12.1, "shear_stress_on_the_plane_GPa": 0.0}}, "the_boundary": {"strain_percent_and_stress_GPa": {"r²SCAN": [[0.0], [3.0], [9.0, 10.6], [12.0, 9.0], [15.0, 9.5], [18.0, 11.7], [18.75, 10.2], [19.5, 10.1], [21.0, "not fully relaxed"]], "PBEsol": [[0.0], [3.0], [9.0, 12.9], [12.0, 15.0], [12.75, 12.5], [13.5, 12.4], [15.0, 13.2], [18.0, 9.6, "not fully relaxed"], [21.0, 9.2, "not fully relaxed"]], "RPBE": [[0.0], [3.0], [9.0, 8.3], [12.0, 9.7], [12.75, 7.5], [13.5, 7.4], [15.0, 5.9, "not fully relaxed"], [18.0, 5.3, "not fully relaxed"], [21.0, 5.4, "not fully relaxed"]]}, "last_stress_before_it_first_gave_way_GPa": {"r²SCAN": 10.6}, "strength_GPa": {"r²SCAN": 11.7, "PBEsol": 15.0, "RPBE": 9.7}, "r²SCAN_at_the_highest_stress": {"mean_sideways_stress_GPa": 11.3, "shear_stress_on_the_plane_GPa": 0.4}, "r²SCAN_structures": {"most_stretched_bond": {"atoms": "Au–Au", "length_A": {"at_0_percent": 2.92, "at_the_highest_stress": 4.24}, "its_nearer_atom_from_a_boundary_A": 2.4}, "roomiest_hole": {"at_0_percent": {"radius_to_the_nearest_nucleus_A": 2.0, "that_atom's_first_distance_from_a_boundary_A": 2}, "at_the_highest_stress": {"radius_to_the_nearest_nucleus_A": 2.2, "that_atom's_first_distance_from_a_boundary_A": 5}, "at_21_percent_not_fully_relaxed": {"radius_to_the_nearest_nucleus_A": 2.4, "that_atom's_first_distance_from_a_boundary_A": 5}}, "largest_sideways_slip_between_neighbours_A": {"at_the_highest_stress": 1.8, "at_21_percent_not_fully_relaxed": 1.8}}}, "result": {"strength_GPa": {"r²SCAN": 11.7, "PBEsol": 15.0, "RPBE": 9.7}, "change_from_the_perfect_crystal_percent": {"r²SCAN": -9.7, "PBEsol": -5.9, "RPBE": -2.0}, "agreement": "The methods span 36% of the highest strength. In r²SCAN, PBEsol and RPBE it's within 10% of the perfect crystal, which is too close to tell. In r²SCAN a boundary rearranged before its highest stress, so that comparison is less sure."}, "structure": {"about": "The bicrystal at its highest stress, relaxed in r²SCAN, in Cartesian Å. Its boundaries began near 0.5 and 0.0 of its height.", "cell": [[2.918, 0.0, 0.0], [1.459, 2.527, 0.0], [0.0, 0.0, 33.787]], "atoms": ["Au -1.10 0.31 0.08", "Au -0.55 1.70 2.72", "Au 1.41 0.54 5.37", "Au 0.32 -0.53 8.03", "Au 1.65 2.10 10.95", "Au 4.44 2.19 13.88", "Au 2.85 -0.23 16.82", "Au 5.64 -0.14 19.76", "Au 4.04 2.48 22.69", "Au 2.45 0.03 25.62", "Au 2.32 0.10 28.55", "Au -0.16 1.47 31.22"]}, "notes_on_the_results": {"doubts": ["In r²SCAN, the boundary gave way in part before its highest stress, so that is a rearranged structure's, and may depend much on the steps and the shaking."]}, "run_times": ["r²SCAN stresses of the perfect crystal, for its lattice, in VASP (1 atoms): 105 s on 16 vCPUs (AMD EPYC).", "PBEsol stresses of the perfect crystal, for its lattice, in VASP (1 atoms): 40 s on 16 vCPUs (AMD EPYC).", "RPBE stresses of the perfect crystal, for its lattice, in VASP (1 atoms): 52 s on 16 vCPUs (AMD EPYC).", "r²SCAN relaxation in VASP, 21 runs (1 to 12 atoms): 68 to 4,999 s each on 16 vCPUs (AMD EPYC, Intel Xeon).", "PBEsol relaxation in VASP, 22 runs (1 to 12 atoms): 18 to 2,253 s each on 16 vCPUs (AMD EPYC, Intel Xeon).", "RPBE relaxation in VASP, 21 runs (1 to 12 atoms): 30 to 2,750 s each on 16 vCPUs (AMD EPYC)."]}